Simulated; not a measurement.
{"property": "segregation of a dopant, solute or vacancy to a planar fault", "host": "GaSb", "host_structure": "zinc-blende", "fault": "coherent twin boundary on (1 1 1)", "guest": "Cd on a site of Ga, at a charge of −1", "series": ["Guests on sites of Ga at the coherent twin boundary on (1 1 1) in zinc-blende GaSb"], "definition": "A segregation energy is that of the cell with the guest at a site, less that with it at the reference, 8.4 Å from the fault's middle. A negative one means that the fault binds the guest. The twin is a rotated one, which keeps the crystal's polarity. The cell has a uniform background of opposite charge, and no free carriers. The record is for this charge alone, which needn't be the stable one. The fault is polar: in r²SCAN an electron's potential energy steps by −0.009 eV across it, as the height rises towards the cation face. So a negative guest lies 0.009 eV higher anywhere below the fault, until free carriers screen the step. Its energies are shifted to count from the crystal on the other side, with the repeated cell's own field taken out. Every method takes r²SCAN's step, so they agree more than they otherwise would.", "method": "r²SCAN, with plane waves and PAW, in a fixed periodic cell of 240 sites, in which the faults lie 18 Å apart and the guest 15.0 Å from its images. The learned potential PET-MAD, which knows no charge, relaxed 20 starts, with the guest or its neighbours pushed off each site. r²SCAN relaxed every atom, from each ideal site, shaken and without symmetry. The plane waves faded out smoothly about a cutoff of 390 eV, with Gaussian smearing of 0.01 eV, and energies are taken to zero width. The k-mesh was 2×2×1, shifted off Γ. The DFT code's search for lower electronic states ran on each final structure, and included magnetic ones. HSE06 and PBEsol repeated the main sites as single points on r²SCAN's structures, at 300 and 300 eV. The structures were scaled by 0.997 for PBEsol, which brings the pure host to that functional's own volume. There is no spin–orbit coupling, and no vibration or temperature. Neighbours are listed out to 3.24 Å, or to 1.22 times the nearest one's distance if that is more.", "known_errors": "No segregation energy has been checked against a measurement. Wider or longer cells moved ten guests' energies by 0.003 eV (3%) on average, and at most by 0.019. A search with about three times the starts, and harder shakes, changed one of 32 cases drawn at random by over 0.01 eV: an interstitial H, by 0.08. None of those guests had a lone pair.", "segregation_energy_on_the_site_nearest_the_fault's_middle_eV": {"r2SCAN": -0.008, "HSE06": -0.008, "PBEsol": -0.002}, "agreement": "Every method is within 0.01 of zero.", "sites": [{"height_ang": -1.34, "segregation_energy_eV": {"r2SCAN": -0.008, "HSE06": -0.008, "PBEsol": -0.002}, "r2SCAN": {"without_the_guest": {"stacking": "hexagonal", "neighbours_ang": "3 Sb at 2.657, 1 Sb at 2.672", "bader_charge_e": 0.38}, "neighbours_ang": "3 Sb at 2.754, 1 Sb at 2.765", "move_off_the_site_ang": 0.01, "bader_charge_e": 0.3, "gap_on_a_mesh_that_misses_the_band_edges_eV": 0.98}}, {"height_ang": 2.22, "segregation_energy_eV": {"r2SCAN": 0.0, "HSE06": 0.0, "PBEsol": 0.004}, "r2SCAN": {"without_the_guest": {"stacking": "cubic", "neighbours_ang": "4 Sb at 2.655", "bader_charge_e": 0.38}, "neighbours_ang": "4 Sb at 2.755", "move_off_the_site_ang": 0.0, "bader_charge_e": 0.3, "gap_on_a_mesh_that_misses_the_band_edges_eV": 0.98}}, {"height_ang": -4.88, "segregation_energy_eV": {"r2SCAN": 0.01}, "r2SCAN": {"without_the_guest": {"stacking": "cubic", "neighbours_ang": "4 Sb at 2.655", "bader_charge_e": 0.38}, "neighbours_ang": "4 Sb at 2.750", "move_off_the_site_ang": 0.01, "bader_charge_e": 0.29, "gap_on_a_mesh_that_misses_the_band_edges_eV": 0.99}}, {"height_ang": 5.76, "segregation_energy_eV": {"r2SCAN": 0.003}, "r2SCAN": {"without_the_guest": {"stacking": "cubic", "neighbours_ang": "4 Sb at 2.655", "bader_charge_e": 0.38}, "neighbours_ang": "4 Sb at 2.750", "move_off_the_site_ang": 0.0, "bader_charge_e": 0.29, "gap_on_a_mesh_that_misses_the_band_edges_eV": 0.99}}, {"height_ang": -8.42, "role": "the reference", "stands_at_eV": 0.008, "r2SCAN": {"without_the_guest": {"stacking": "cubic", "neighbours_ang": "4 Sb at 2.655", "bader_charge_e": 0.38}, "neighbours_ang": "4 Sb at 2.751", "move_off_the_site_ang": 0.0, "bader_charge_e": 0.29, "gap_on_a_mesh_that_misses_the_band_edges_eV": 1.0}}], "clean_fault_r2SCAN": {"energy_mJ_per_m2": 21.5, "expansion_along_the_normal_ang": 0.014, "volume_for_each_site_ang3": 28.85}, "perfect_crystal_r2SCAN": {"space_group": "F-43m (216)", "unstrained_cell_to_which_the_indices_refer": {"a_ang": 6.132, "b_ang": 6.132, "c_ang": 6.132, "alpha": 90.0, "beta": 90.0, "gamma": 90.0}, "bulk_modulus_at_fixed_shape_and_sites_GPa": 54, "unstrained_gap_eV": 0.42}, "structures_r2SCAN": {"about": "The atoms are those nearest the guest, in Å from it, with z along the fault's normal.", "cell_ang": [[13.009, -7.511, 0.0], [0.0, 15.021, 0.0], [0.0, 0.0, 35.433]], "at_a_height_of_-1.34_ang": ["Cd 0.000 0.000 0.000", "Sb 2.242 1.295 -0.936", "Sb -0.001 -2.590 -0.936", "Sb -2.243 1.295 -0.936", "Sb -0.001 0.000 2.765", "Ga 2.152 -3.788 -0.039", "Ga 2.206 3.759 -0.039", "Ga 4.358 0.032 -0.039", "Ga -2.152 -3.789 -0.038", "Ga -4.358 0.032 -0.039", "Ga -2.205 3.759 -0.039", "Ga 2.159 1.247 3.580", "Ga -0.002 -2.496 3.580", "Ga -2.163 1.247 3.580", "Ga 2.201 1.271 -3.558", "Ga 0.000 -2.541 -3.558", "Ga -2.201 1.271 -3.558"], "at_the_reference": ["Cd 0.000 0.000 0.000", "Sb 2.244 1.296 -0.919", "Sb -0.001 -2.592 -0.919", "Sb -2.245 1.296 -0.919", "Sb 0.000 0.000 2.753", "Ga -2.159 -1.246 3.569", "Ga 2.160 -1.246 3.569", "Ga 0.000 2.494 3.569", "Ga 4.357 0.028 -0.023", "Ga -2.155 -3.787 -0.023", "Ga 2.155 -3.786 -0.023", "Ga -4.357 0.028 -0.023", "Ga -2.202 3.760 -0.023", "Ga 2.203 3.760 -0.023", "Ga 2.202 1.271 -3.542", "Ga 0.000 -2.542 -3.542", "Ga -2.202 1.271 -3.542"]}, "run_times": ["r²SCAN relaxation of the perfect crystal, in the DFT code (2 atoms): 9 s on 8 vCPUs (AMD EPYC).", "r²SCAN relaxation of a fault, with single points of it and of the perfect crystal, in the DFT code, 2 runs (20 to 40 atoms): 244 to 371 s each on 16 vCPUs (AMD EPYC, Intel Xeon).", "a search of a guest's sites and forms on the learned potential PET-MAD (240 atoms): 80 s on 16 vCPUs (Intel Xeon).", "r²SCAN runs of the wide cell without a guest, in the DFT code, 2 runs (240 atoms): 126 to 748 s each on 16 vCPUs (AMD EPYC 9755, Intel Xeon).", "r²SCAN relaxation and single point of a guest at one site, in the DFT code, 5 runs (240 atoms): 788 to 2,408 s each on 16 vCPUs (AMD EPYC, Intel Xeon).", "HSE06 single points on r²SCAN's structures, in the DFT code (240 atoms): 109 s on one H100.", "PBEsol search for the perfect crystal's volume, in the DFT code (2 atoms): 5 s on 8 vCPUs (AMD EPYC).", "PBEsol single points on r²SCAN's structures, in the DFT code, 3 runs (240 atoms): 427 to 681 s each on 16 vCPUs (AMD EPYC 9755, Intel Xeon, Intel Xeon 6975P-C)."]}